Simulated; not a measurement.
{"material": "amorphous Sb₂₄Ge₁₆Se₆₀", "family": "chalcogenide glasses", "design": {"Ge": 16, "As": 0, "Sb": 24, "Si": 0, "Ga": 0, "chalcogens": {"Se": 100}}, "nominal_atomic_percent": {"Sb": 24, "Ge": 16, "Se": 60.0}, "method": "One small cell of this glass, which a learned potential quenched from the melt. r²SCAN-D3 in the DFT code relaxed the atoms without spin, in a cell whose volume the potential had set, and HSE06 was run on the result. A gap lies between a cell's highest filled and lowest empty levels at Γ. The gap without tail states leaves about four orbitals per hundred atoms out of each band. The formation energy is from the elements' crystals, with no correction. The quench is many orders of magnitude faster than any real melt's, and the glass has no hydrogen or pores, so a deposited film may be denser or lighter. This composition may crystallise or unmix when it is really melted. In tests r²SCAN-D3 lowered the potential's resting cells by 20 to 75 meV/atom, so the potential's structures are approximate.", "check_against_measurements": "None of these values has been checked against measurements.", "atoms_in_the_cell": {"Ge": 13, "Sb": 20, "Se": 49}, "shows_crystalline_order": false, "formation_energy_ev_per_atom": -0.175, "r2scan_gap_ev": 0.746, "r2scan_gap_without_tail_states_ev": 1.362, "hse06_gap_ev": 1.052, "hse06_gap_without_tail_states_ev": 1.773, "relaxation": {"converged": true, "steps": 23, "energy_change_ev": -3.32, "largest_force_left_ev_per_angstrom": 0.034}, "structure_from_the_learned_potential": {"cubic_cell_side_angstrom": 13.626, "positions_angstrom": {"Ge": [[2.489, 3.465, 3.455], [3.903, 11.191, 3.079], [0.463, 2.991, 10.074], [9.51, 3.312, 2.405], [4.758, 0.681, 3.919], [1.571, 9.105, 4.921], [2.645, 7.352, 7.371], [9.888, 4.342, 6.059], [3.768, 4.853, 0.953], [4.772, 6.921, 12.468], [7.088, 3.652, 13.361], [8.603, 11.792, 10.731], [10.888, 8.541, 11.343]], "Sb": [[11.991, 5.652, 8.92], [5.32, 8.301, 5.39], [5.601, 11.137, 13.5], [10.042, 11.108, 7.106], [5.904, 11.53, 7.517], [0.218, 11.659, 7.149], [5.011, 10.229, 10.006], [11.133, 6.616, 0.869], [7.705, 12.554, 3.082], [6.498, 1.582, 9.938], [11.863, 13.058, 12.495], [4.619, 4.757, 9.437], [0.058, 11.498, 1.566], [9.947, 7.637, 6.012], [9.279, 1.851, 10.821], [1.897, 13.579, 10.274], [1.684, 1.749, 6.705], [12.484, 1.307, 3.252], [0.949, 9.392, 10.262], [9.386, 8.8, 3.376]], "Se": [[0.899, 0.298, 2.018], [5.351, 2.743, 12.026], [3.476, 0.674, 8.275], [2.001, 7.06, 9.609], [6.674, 3.603, 8.362], [11.605, 5.762, 5.275], [2.636, 9.17, 2.803], [9.019, 4.121, 12.12], [2.953, 5.758, 2.968], [3.228, 9.654, 6.705], [9.117, 5.666, 2.27], [3.947, 9.113, 12.999], [3.766, 12.52, 1.131], [6.049, 5.766, 0.674], [12.92, 9.475, 8.244], [0.984, 6.947, 5.726], [9.95, 7.175, 9.622], [8.428, 13.496, 12.421], [4.61, 6.096, 6.982], [11.659, 13.065, 6.915], [6.168, 10.368, 3.203], [11.163, 12.046, 1.137], [0.538, 11.874, 12.593], [12.534, 4.392, 11.157], [13.378, 10.611, 4.801], [1.311, 3.985, 8.052], [7.409, 9.745, 10.98], [8.066, 5.866, 6.162], [7.507, 2.251, 1.602], [3.292, 12.555, 4.896], [2.08, 2.179, 11.601], [6.053, 6.664, 10.505], [2.758, 5.649, 12.604], [8.196, 12.684, 8.439], [9.582, 2.45, 4.666], [11.84, 8.442, 2.6], [13.111, 8.016, 11.94], [6.81, 0.105, 5.21], [13.17, 0.889, 9.447], [11.433, 2.578, 1.206], [0.192, 3.41, 4.134], [9.727, 11.298, 4.354], [10.602, 3.542, 8.182], [9.506, 8.214, 13.229], [10.911, 11.045, 10.797], [3.33, 2.565, 1.391], [4.797, 12.436, 11.323], [3.816, 2.721, 5.346], [7.092, 9.265, 6.996]]}}, "structure_relaxed_by_dft": {"cubic_cell_side_angstrom": 13.626, "positions_angstrom": {"Ge": [[2.227, 3.421, 3.546], [3.945, 11.177, 3.048], [0.568, 2.791, 10.163], [9.564, 3.344, 2.564], [5.099, 0.727, 3.767], [1.743, 9.283, 5.074], [2.796, 7.584, 7.511], [10.103, 4.322, 6.143], [3.514, 4.861, 1.089], [4.774, 6.855, 12.532], [7.007, 3.686, 13.57], [8.613, 12.066, 10.607], [10.466, 8.534, 11.063]], "Sb": [[12.028, 5.466, 9.058], [6.555, 8.502, 4.716], [5.528, 10.97, 13.361], [9.896, 10.81, 7.052], [5.817, 11.923, 7.411], [13.564, 11.674, 7.166], [5.168, 10.357, 9.753], [11.303, 6.574, 0.815], [7.377, 12.982, 2.777], [6.414, 1.703, 10.111], [11.638, 13.296, 12.532], [4.653, 5.001, 9.35], [13.619, 11.37, 1.257], [9.965, 7.617, 5.988], [9.158, 2.016, 10.927], [1.924, 13.342, 10.117], [1.657, 1.732, 6.766], [12.361, 0.942, 3.105], [0.692, 9.385, 10.225], [9.52, 8.679, 3.362]], "Se": [[0.769, 0.225, 1.734], [5.31, 2.785, 12.235], [3.554, 0.601, 8.204], [1.986, 7.118, 9.65], [6.571, 3.608, 8.361], [11.792, 5.819, 5.525], [2.831, 9.082, 3.007], [9.055, 4.058, 12.482], [2.551, 5.737, 3.037], [3.084, 9.912, 6.98], [9.266, 5.646, 2.28], [3.875, 8.95, 13.146], [3.589, 12.203, 0.94], [5.843, 5.781, 0.891], [12.718, 9.415, 8.16], [1.173, 7.126, 5.826], [9.825, 6.536, 9.632], [8.383, 13.556, 12.492], [4.768, 6.373, 7.15], [11.379, 12.989, 6.885], [6.277, 10.497, 2.992], [11.09, 11.981, 1.125], [0.255, 11.888, 12.325], [12.704, 4.167, 11.299], [13.534, 10.72, 4.759], [1.458, 3.884, 8.229], [7.54, 9.934, 10.755], [8.181, 5.726, 6.087], [7.333, 2.54, 2.021], [3.483, 12.608, 4.785], [2.152, 1.829, 11.63], [6.224, 6.636, 10.747], [2.742, 5.604, 12.599], [8.037, 13.027, 8.432], [9.887, 2.43, 4.748], [12.163, 8.233, 2.552], [12.854, 7.961, 11.721], [7.125, 0.292, 5.124], [13.253, 0.799, 9.287], [11.261, 2.405, 1.221], [13.605, 3.067, 4.184], [9.94, 11.002, 4.495], [10.768, 3.266, 8.145], [9.474, 7.962, 13.296], [10.927, 11.666, 10.632], [3.16, 2.576, 1.485], [4.756, 12.404, 11.31], [3.554, 2.951, 5.448], [7.14, 9.635, 6.942]]}}, "run_times": ["a learned potential's quench at 0.5 K/ps in LAMMPS, 4 melts to a run, 4 runs (400 atoms): 6,350 to 7,367 s each on 4 vCPUs (AMD EPYC).", "a learned potential's quench of 6 small cells in LAMMPS (82 atoms): 264 s on 4 vCPUs (AMD EPYC).", "r²SCAN-D3 relaxation, 6 runs (78 to 83 atoms): 270 to 661 s each on 16 vCPUs (AMD EPYC).", "r²SCAN-D3 single point, 6 runs (78 to 83 atoms): 14 to 33 s each on 16 vCPUs (AMD EPYC, Intel Xeon).", "HSE06 single point, 6 runs (78 to 83 atoms): 27 to 56 s each on 16 vCPUs (AMD EPYC, Intel Xeon)."]}